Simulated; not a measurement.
{"material": "I4/mcm RbN₃(112) on Fm-3m CaSe(100)", "family": "junctions of semiconductors and insulators", "design": {"substrate": "CaSe", "film": "RbN3", "fit": 1}, "method": "One abrupt interface between two stoichiometric slabs in vacuum, at 0 K, with the film strained to the substrate. Indices are on the axes of each space group's standard setting. Each crystal was relaxed beforehand in r²SCAN+rVV10 in VASP. The learned potential PET-MAD ranked its faces and endings, and with D3 chose the arrangement, and but for magnetic metals and some other magnets set the film's thinning and inner displacements and each slab's far face, which DFT holds as they are. r²SCAN+rVV10 in our DFT code (PAW, 480 eV, dipole correction) relaxed up to 6 Å on each side of the interface, and the same atoms of each slab alone, for up to three pairs of endings. The values are those of the pair with the highest work of separation less the cost of its two cuts, which is the potential's less what the bare slabs gain in DFT. Band edges are those of the unstrained bulk crystals in HSE06, plus any spin–orbit shift from r²SCAN in VASP, lined up by the atoms' potentials in each slab's middle, and followed to the interface along any field there.", "check_against_measurements": {"summary": "The valence offsets were compared with published measurements on 103 pairs, whatever face was measured, and the conduction offsets on 40, many of them derived from measured gaps. They were 0.91 and 0.93 eV off (root mean square). Half of the valence offsets were within 0.38 eV, but 19 missed by over 1 eV, and the worst by 3.9 eV. Sorted afterwards, those with a face that is said to be made neutral by a partly filled plane, or with a warning of a field, did no better than predicting no change, and those with a gap of over 6 eV were about 1.2 eV off. The work and the dipole are unchecked. About a fifth of the library was added after this comparison: most of its magnets, ordered alloys and semimetals, every crystal of over 24 atoms, and those with Pr, Nd or a noble gas.", "properties": {"valence offset": {"bar": "missed, with a mean error in a change of 0.92 eV, against a bar of 0.35 and 1.76 for predicting no change", "least_change_taken_as_resolved": "0.95 eV"}, "conduction offset": {"bar": "missed, with a mean error in a change of 0.70 eV, against a bar of 0.35 and 1.42 for predicting no change", "least_change_taken_as_resolved": "0.95 eV"}}}, "known_limit": "Our DFT code often warns that a k-mesh, which is shifted off Γ, lacks the crystal's symmetry. For 107 bulk crystals with that warning, the HSE06 gaps were within 0.1 eV of VASP's. Its effect on the slabs is untested.", "warnings": ["Nothing tests how far the two crystals would react in time, or whether this interface could be grown. Other faces, endings or oxygen contents can give very different values."], "caution": "Some of these results are doubtful; see the notes after them.", "substrate": {"formula": "CaSe", "space_group": "Fm-3m", "lattice_lengths_A": [5.92, 5.92, 5.92], "face": "(100)", "cells_in_the_ending": 1, "outer_planes_before_relaxing": "CaSe, CaSe at 3.0 Å", "on_the_relaxed_bare_face": "each element's outermost atom lies at a depth of 0.0 Å for Se and 0.1 Å for Ca", "hse06_gap_eV": 2.85, "r2scan_rvv10_gap_without_spin_orbit_coupling_eV": 2.46, "spin_orbit_coupling_included": true, "bare_ionisation_energy_eV": 5.03, "bare_electron_affinity_eV": 2.19}, "film": {"formula": "RbN3", "space_group": "I4/mcm", "lattice_lengths_A": [6.255, 6.255, 7.357], "face": "(112)", "cells_in_the_ending": 1, "outer_planes_before_relaxing": "N, Rb₂N₄ at 0.8 Å, N at 1.5 Å, N at 2.8 Å", "on_the_relaxed_bare_face": "each element's outermost atom lies at a depth of 0.0 Å for N and 0.3 Å for Rb", "note": "The lattice lengths are the unstrained crystal's, and the bare levels the strained film's.", "hse06_gap_eV": 5.56, "r2scan_rvv10_gap_without_spin_orbit_coupling_eV": 4.67, "spin_orbit_coupling_included": true, "bare_ionisation_energy_eV": 5.41, "bare_electron_affinity_eV": -0.15}, "fit": "2 cells of RbN₃(112) on 6 of CaSe(100), with [11-1] along [001], in 105.2 Å² and 196 atoms; the film is strained by +2.9% and +0.4% in the plane and −0.8% along its normal", "values": {"valence_offset_eV": -1.86, "conduction_offset_eV": 0.85, "work_of_separation_J_per_m2": 0.48, "shortest_distance_across_A": 2.5, "interface_dipole_eV": -1.49, "alignment": "straddling (type I), with the lower conduction edge in CaSe and the higher valence edge in CaSe"}, "standard_errors": {}, "definitions": {"valence_offset_eV": "The film's valence edge less the substrate's.", "conduction_offset_eV": "The film's conduction edge less the substrate's.", "work_of_separation_J_per_m2": "The energy to part the interface into two relaxed slabs, with the film still strained.", "shortest_distance_across_A": "The shortest distance between an atom of the substrate and one of the film.", "interface_dipole_eV": "How far joining raises the film's levels against the substrate's, from where a common vacuum level puts them."}, "search": ["the learned potential PET-MAD, with D3's dispersion, relaxed 32 placings, and has a work of separation of 0.54 J/m² for this one", "CaSe ends, before relaxing and in one cell of its face, in CaSe, CaSe at 3.0 Å", "RbN₃ ends, before relaxing and in one cell of its face, in N, Rb₂N₄ at 0.8 Å, N at 1.5 Å, N at 2.8 Å"], "other_endings": [], "bonding": "shortest distance across 2.50 Å (N–Ca, the film's atom first); contacts within 1.17 times their covalent radii and 0.7 Å of both atoms' shortest: N–Ca 3.8 per nm² at 2.50–2.61 Å, Rb–Se 4.8 per nm² at 3.38–3.93 Å, Rb–Ca 1.9 per nm² at 3.74 Å", "structure": {"cell_A": [[4.186, 4.186, 0.0], [-12.559, 12.559, 0.0], [0.0, 0.0, 51.2]], "symbols": "Ca Se Ca Se Ca Se Ca Se Ca Se Ca Se Ca Se Ca Se Ca Se Ca Se Ca Se Ca Se Ca Se Ca Se Ca Se Ca Se Ca Se Ca Se Ca Se Ca Se Ca Se Ca Se Ca Se Ca Se Ca Se Ca Se Ca Se Ca Se Ca Se Ca Se Ca Se Ca Se Ca Se Ca Se Ca Se Ca Se Ca Se Ca Se Ca Se Ca Se Ca Se Ca Se N Rb Rb N N N N N N Rb Rb N N N N N N Rb Rb N N N N N N Rb Rb N N N N N N Rb Rb N N N N N N Rb Rb N N N N N N Rb Rb N N N N N N Rb Rb N N N N N N Rb Rb N N N N N N Rb Rb N N N N N N Rb Rb N N N N N N Rb Rb N N N N N N Rb Rb N N N N N N Rb Rb N N N N N", "substrate_atoms": 84, "positions_from_the_learned_potential_A": [[-4.19, 12.56, 6.62], [-6.28, 10.46, 6.51], [-6.28, 10.47, 9.48], [-4.19, 12.56, 9.52], [-8.37, 8.37, 12.45], [-6.28, 10.47, 12.45], [-6.28, 10.47, 15.41], [-8.37, 8.37, 15.41], [-8.37, 8.37, 18.38], [-6.28, 10.47, 18.38], [-6.29, 10.44, 21.33], [-4.2, 12.54, 21.31], [-4.25, 12.49, 24.26], [-6.34, 10.39, 24.22], [-8.37, 12.56, 6.62], [-6.28, 14.65, 6.51], [-10.47, 10.47, 9.48], [-8.37, 12.56, 9.52], [-8.37, 12.56, 12.45], [-6.28, 14.65, 12.45], [-6.28, 14.65, 15.41], [-8.37, 12.56, 15.41], [-8.37, 12.56, 18.38], [-6.28, 14.65, 18.38], [-10.45, 10.49, 21.36], [-8.36, 12.58, 21.32], [-8.28, 12.6, 24.26], [-10.41, 10.54, 24.29], [0.0, 8.37, 6.62], [-2.09, 6.28, 6.51], [-2.09, 6.28, 9.48], [-0.0, 8.37, 9.52], [-4.19, 4.19, 12.45], [-2.09, 6.28, 12.45], [-2.09, 6.28, 15.41], [-4.19, 4.19, 15.41], [-4.19, 4.19, 18.38], [-2.09, 6.28, 18.38], [-2.12, 6.27, 21.35], [-0.02, 8.36, 21.3], [-0.06, 8.3, 24.24], [-2.17, 6.22, 24.25], [-4.19, 8.37, 6.62], [-2.09, 10.46, 6.51], [-6.28, 6.28, 9.48], [-4.19, 8.37, 9.52], [-4.19, 8.37, 12.45], [-2.09, 10.47, 12.45], [-6.28, 6.28, 15.41], [-4.19, 8.37, 15.41], [-4.19, 8.37, 18.38], [-2.09, 10.47, 18.38], [-6.26, 6.29, 21.39], [-4.17, 8.39, 21.31], [-4.14, 8.43, 24.31], [-6.22, 6.33, 24.37], [-8.37, 16.74, 6.62], [-10.47, 14.65, 6.51], [-10.47, 14.65, 9.48], [4.18, 4.19, 9.52], [0.0, 0.0, 12.45], [2.09, 2.09, 12.45], [2.09, 2.09, 15.41], [0.0, 0.0, 15.41], [0.0, 0.0, 18.38], [2.09, 2.09, 18.38], [-10.47, 14.64, 21.4], [-8.38, 16.73, 21.32], [4.14, 4.15, 24.3], [-10.51, 14.6, 24.39], [0.0, 4.19, 6.62], [2.09, 6.28, 6.51], [-2.09, 2.09, 9.48], [-0.0, 4.19, 9.52], [0.0, 4.19, 12.45], [2.09, 6.28, 12.45], [2.09, 6.28, 15.41], [0.0, 4.19, 15.41], [0.0, 4.19, 18.38], [2.09, 6.28, 18.38], [-2.07, 2.11, 21.34], [0.02, 4.2, 21.32], [0.05, 4.28, 24.26], [-2.02, 2.16, 24.25], [1.66, 1.76, 44.69], [-1.76, 7.8, 44.37], [1.45, 4.61, 44.35], [0.92, 1.0, 44.2], [-2.21, 4.13, 44.31], [-3.06, 4.95, 44.35], [-1.38, 3.31, 44.26], [0.17, 0.24, 43.69], [0.12, 6.49, 42.37], [-1.0, 2.2, 41.51], [-4.18, 5.3, 41.57], [-0.53, 5.86, 41.62], [2.65, 2.72, 41.54], [1.82, 3.56, 41.54], [-9.09, 14.44, 41.53], [-1.18, 5.22, 40.87], [-11.62, 13.36, 39.46], [-2.48, 7.08, 38.66], [0.75, 3.98, 38.75], [0.18, 0.3, 38.71], [-2.95, 3.44, 38.7], [0.16, 8.1, 38.82], [-1.89, 2.97, 38.58], [3.61, 3.98, 37.95], [-0.49, 5.66, 36.65], [2.37, 5.66, 35.86], [-0.68, 8.83, 35.95], [-1.25, 5.15, 35.9], [1.9, 2.01, 35.9], [0.83, 2.48, 36.02], [-9.59, 14.1, 35.78], [-2.01, 4.64, 35.15], [-12.38, 12.6, 33.85], [-3.24, 6.32, 33.06], [-0.02, 3.22, 33.14], [3.6, 3.72, 33.1], [0.47, 6.87, 33.09], [-0.6, 7.33, 33.21], [1.54, 6.4, 32.97], [2.85, 3.21, 32.34], [-1.33, 5.1, 30.88], [1.55, 4.91, 30.24], [-1.42, 8.17, 30.36], [-2.02, 4.41, 30.23], [0.97, 1.17, 30.34], [0.14, 2.0, 30.34], [-10.77, 12.88, 30.34], [-2.72, 3.73, 29.57], [3.86, 3.97, 26.75], [-3.72, 5.95, 27.48], [-0.74, 2.56, 27.51], [3.19, 3.31, 27.45], [-0.01, 6.35, 26.82], [-0.13, 7.51, 26.71], [0.11, 5.19, 26.92], [2.54, 2.66, 28.18], [-4.62, 8.04, 44.69], [-8.04, 14.08, 44.37], [-4.83, 10.89, 44.35], [-5.36, 7.28, 44.2], [-8.49, 10.41, 44.31], [-9.34, 11.23, 44.35], [-7.66, 9.59, 44.26], [-6.11, 6.52, 43.69], [-6.16, 12.77, 42.37], [-7.28, 8.48, 41.51], [-10.45, 11.58, 41.57], [-6.81, 12.14, 41.62], [-3.63, 9.0, 41.54], [-4.45, 9.84, 41.54], [-2.81, 8.16, 41.53], [-7.46, 11.5, 40.87], [-5.34, 7.08, 39.46], [-8.76, 13.36, 38.66], [-5.53, 10.26, 38.75], [-6.1, 6.58, 38.71], [-9.23, 9.72, 38.7], [-6.12, 14.38, 38.82], [-8.17, 9.25, 38.58], [-2.67, 10.26, 37.95], [-6.77, 11.93, 36.65], [-3.91, 11.94, 35.86], [-6.96, 15.11, 35.95], [-7.53, 11.43, 35.9], [-4.38, 8.29, 35.9], [-5.45, 8.76, 36.02], [-3.31, 7.83, 35.78], [-8.29, 10.92, 35.15], [-6.1, 6.32, 33.85], [-9.52, 12.6, 33.06], [-6.29, 9.5, 33.14], [-2.68, 10.0, 33.1], [-5.81, 13.15, 33.09], [-6.88, 13.61, 33.21], [-4.74, 12.68, 32.97], [-3.43, 9.49, 32.34], [-7.56, 11.38, 30.81], [-4.5, 11.38, 30.25], [-7.87, 14.3, 30.31], [-8.32, 10.74, 30.19], [-5.05, 7.68, 30.25], [-5.86, 8.53, 30.24], [-4.24, 6.82, 30.27], [-9.07, 10.09, 29.55], [-2.59, 10.05, 28.17], [-10.11, 12.18, 27.51], [-6.73, 9.34, 27.52], [-3.26, 9.41, 27.45], [-6.21, 12.48, 26.83], [-7.38, 12.55, 26.89], [-5.04, 12.39, 26.77], [-3.95, 8.76, 26.76]], "relaxed_positions_A": [[-4.19, 12.56, 6.62], [-6.28, 10.46, 6.51], [-6.28, 10.47, 9.48], [-4.19, 12.56, 9.52], [-8.37, 8.37, 12.45], [-6.28, 10.47, 12.45], [-6.28, 10.47, 15.41], [-8.37, 8.37, 15.41], [-8.37, 8.37, 18.38], [-6.28, 10.47, 18.38], [-6.3, 10.43, 21.33], [-4.22, 12.54, 21.33], [-4.27, 12.49, 24.27], [-6.38, 10.43, 24.26], [-8.37, 12.56, 6.62], [-6.28, 14.65, 6.51], [-10.47, 10.47, 9.48], [-8.37, 12.56, 9.52], [-8.37, 12.56, 12.45], [-6.28, 14.65, 12.45], [-6.28, 14.65, 15.41], [-8.37, 12.56, 15.41], [-8.37, 12.56, 18.38], [-6.28, 14.65, 18.38], [-10.47, 10.47, 21.34], [-8.38, 12.57, 21.29], [-8.34, 12.59, 24.12], [-10.46, 10.5, 24.31], [0.0, 8.37, 6.62], [-2.09, 6.28, 6.51], [-2.09, 6.28, 9.48], [-0.0, 8.37, 9.52], [-4.19, 4.19, 12.45], [-2.09, 6.28, 12.45], [-2.09, 6.28, 15.41], [-4.19, 4.19, 15.41], [-4.19, 4.19, 18.38], [-2.09, 6.28, 18.38], [-2.14, 6.27, 21.33], [-0.03, 8.35, 21.32], [-0.09, 8.3, 24.25], [-2.16, 6.19, 24.27], [-4.19, 8.37, 6.62], [-2.09, 10.46, 6.51], [-6.28, 6.28, 9.48], [-4.19, 8.37, 9.52], [-4.19, 8.37, 12.45], [-2.09, 10.47, 12.45], [-6.28, 6.28, 15.41], [-4.19, 8.37, 15.41], [-4.19, 8.37, 18.38], [-2.09, 10.47, 18.38], [-6.28, 6.29, 21.38], [-4.18, 8.39, 21.33], [-4.16, 8.43, 24.3], [-6.24, 6.33, 24.36], [-8.37, 16.74, 6.62], [-10.47, 14.65, 6.51], [-10.47, 14.65, 9.48], [4.18, 4.19, 9.52], [0.0, 0.0, 12.45], [2.09, 2.09, 12.45], [2.09, 2.09, 15.41], [0.0, 0.0, 15.41], [0.0, 0.0, 18.38], [2.09, 2.09, 18.38], [-10.5, 14.64, 21.36], [-8.4, 16.73, 21.33], [4.11, 4.14, 24.29], [-10.54, 14.6, 24.4], [0.0, 4.19, 6.62], [2.09, 6.28, 6.51], [-2.09, 2.09, 9.48], [-0.0, 4.19, 9.52], [0.0, 4.19, 12.45], [2.09, 6.28, 12.45], [2.09, 6.28, 15.41], [0.0, 4.19, 15.41], [0.0, 4.19, 18.38], [2.09, 6.28, 18.38], [-2.1, 2.1, 21.33], [0.0, 4.19, 21.3], [0.01, 4.24, 24.14], [-2.08, 2.12, 24.29], [1.7, 1.77, 44.53], [-1.72, 7.82, 44.21], [1.49, 4.63, 44.19], [0.96, 1.02, 44.04], [-2.17, 4.15, 44.15], [-3.02, 4.97, 44.2], [-1.33, 3.32, 44.1], [0.21, 0.26, 43.53], [0.16, 6.5, 42.21], [-0.96, 2.21, 41.35], [-4.13, 5.32, 41.41], [-0.49, 5.87, 41.46], [2.69, 2.73, 41.38], [1.87, 3.57, 41.38], [-9.04, 14.45, 41.37], [-1.13, 5.24, 40.71], [-11.58, 13.38, 39.3], [-2.44, 7.1, 38.51], [0.79, 4.0, 38.59], [0.22, 0.31, 38.55], [-2.91, 3.46, 38.54], [0.2, 8.11, 38.66], [-1.84, 2.99, 38.43], [3.65, 3.99, 37.79], [-0.45, 5.67, 36.49], [2.41, 5.67, 35.7], [-0.64, 8.85, 35.79], [-1.21, 5.16, 35.74], [1.94, 2.03, 35.74], [0.87, 2.5, 35.86], [-9.55, 14.12, 35.62], [-1.97, 4.66, 34.99], [-12.34, 12.61, 33.69], [-3.2, 6.34, 32.9], [0.03, 3.23, 32.98], [3.64, 3.73, 32.94], [0.51, 6.88, 32.93], [-0.56, 7.35, 33.06], [1.58, 6.41, 32.82], [2.89, 3.23, 32.18], [-1.3, 5.1, 30.84], [1.56, 4.89, 30.06], [-1.35, 8.18, 30.19], [-1.98, 4.4, 30.18], [0.95, 1.11, 30.26], [0.14, 1.96, 30.27], [-10.8, 12.81, 30.25], [-2.66, 3.71, 29.51], [3.88, 3.98, 26.79], [-3.43, 6.0, 27.46], [-0.67, 2.61, 27.44], [3.2, 3.3, 27.46], [-0.06, 6.51, 27.05], [-0.2, 7.64, 26.75], [0.06, 5.38, 27.34], [2.52, 2.63, 28.15], [-4.58, 8.05, 44.53], [-8.0, 14.1, 44.21], [-4.79, 10.91, 44.19], [-5.32, 7.3, 44.04], [-8.45, 10.43, 44.15], [-9.29, 11.25, 44.2], [-7.61, 9.6, 44.1], [-6.07, 6.54, 43.53], [-6.12, 12.78, 42.21], [-7.24, 8.49, 41.35], [-10.41, 11.6, 41.41], [-6.77, 12.15, 41.46], [-3.59, 9.01, 41.38], [-4.41, 9.85, 41.38], [-2.77, 8.17, 41.37], [-7.41, 11.52, 40.71], [-5.3, 7.1, 39.3], [-8.72, 13.38, 38.51], [-5.49, 10.28, 38.59], [-6.06, 6.59, 38.55], [-9.19, 9.74, 38.54], [-6.07, 14.39, 38.66], [-8.12, 9.27, 38.43], [-2.63, 10.27, 37.79], [-6.73, 11.95, 36.49], [-3.87, 11.95, 35.7], [-6.92, 15.13, 35.79], [-7.49, 11.44, 35.74], [-4.34, 8.31, 35.74], [-5.41, 8.78, 35.86], [-3.27, 7.84, 35.62], [-8.24, 10.94, 34.99], [-6.06, 6.33, 33.69], [-9.48, 12.62, 32.9], [-6.25, 9.51, 32.98], [-2.64, 10.01, 32.94], [-5.77, 13.16, 32.93], [-6.84, 13.63, 33.06], [-4.7, 12.69, 32.82], [-3.39, 9.51, 32.18], [-7.51, 11.34, 30.83], [-4.48, 11.4, 30.08], [-7.84, 14.23, 30.1], [-8.27, 10.72, 30.17], [-5.02, 7.68, 30.18], [-5.85, 8.52, 30.18], [-4.19, 6.84, 30.18], [-9.02, 10.1, 29.51], [-2.54, 10.05, 28.17], [-10.04, 12.13, 27.43], [-6.66, 9.45, 27.49], [-3.22, 9.42, 27.46], [-6.06, 12.55, 27.1], [-7.19, 12.67, 27.4], [-4.93, 12.4, 26.8], [-3.92, 8.77, 26.76]], "largest_force_eV_per_A": 0.035}, "notes_on_the_results": {"warnings": ["The joined cell has rearranged, moving an atom of N in RbN₃ by 1.7 Å, and another search could end elsewhere.", "In the joined cell, through much of the slab of RbN₃, some distances between neighbours have changed by about 0.4 Å beyond any strain, so it may no longer have the structure that is named."]}, "run_times": ["structure search with the learned potential PET-MAD and D3 (196 atoms): 839 s on 16 vCPUs (AMD EPYC).", "r²SCAN+rVV10 potentials and edges of a bulk crystal in our DFT code, 2 runs (2 to 8 atoms): 7 to 9 s each on 16 vCPUs (AMD EPYC).", "HSE06 band edges of a bulk crystal in our DFT code, 2 runs (2 to 8 atoms): 5 to 7 s each on 16 vCPUs (AMD EPYC).", "r²SCAN+rVV10 relaxation of a slab in our DFT code, 3 runs (84 to 196 atoms): 98 to 1,848 s each on 16 vCPUs (Intel Xeon).", "r²SCAN+rVV10 single point of a slab in our DFT code, 3 runs (84 to 196 atoms): 72 to 340 s each on 16 vCPUs (Intel Xeon)."]}